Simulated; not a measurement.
{"material": "P6₃mc CdS(10-10) on P2₁/m V₂O₅(001)", "family": "junctions of semiconductors and insulators", "design": {"substrate": "V2O5", "film": "CdS", "fit": 1}, "method": "One abrupt interface between two stoichiometric slabs in vacuum, at 0 K, with the film strained to the substrate. Indices are on the axes of each space group's standard setting. Each crystal was relaxed beforehand in r²SCAN+rVV10 in VASP. The learned potential PET-MAD ranked its faces and endings, and with D3 chose the arrangement, and but for magnetic metals and some other magnets set the film's thinning and inner displacements and each slab's far face, which DFT holds as they are. r²SCAN+rVV10 in our DFT code (PAW, 480 eV, dipole correction) relaxed up to 6 Å on each side of the interface, and the same atoms of each slab alone, for up to three pairs of endings. The values are those of the pair with the highest work of separation less the cost of its two cuts, which is the potential's less what the bare slabs gain in DFT. Band edges are those of the unstrained bulk crystals in HSE06, plus any spin–orbit shift from r²SCAN in VASP, lined up by the atoms' potentials in each slab's middle, and followed to the interface along any field there.", "check_against_measurements": {"summary": "The valence offsets were compared with published measurements on 103 pairs, whatever face was measured, and the conduction offsets on 40, many of them derived from measured gaps. They were 0.91 and 0.93 eV off (root mean square). Half of the valence offsets were within 0.38 eV, but 19 missed by over 1 eV, and the worst by 3.9 eV. Sorted afterwards, those with a face that is said to be made neutral by a partly filled plane, or with a warning of a field, did no better than predicting no change, and those with a gap of over 6 eV were about 1.2 eV off. The work and the dipole are unchecked. About a fifth of the library was added after this comparison: most of its magnets, ordered alloys and semimetals, every crystal of over 24 atoms, and those with Pr, Nd or a noble gas.", "properties": {"valence offset": {"bar": "missed, with a mean error in a change of 0.92 eV, against a bar of 0.35 and 1.76 for predicting no change", "least_change_taken_as_resolved": "0.95 eV"}, "conduction offset": {"bar": "missed, with a mean error in a change of 0.70 eV, against a bar of 0.35 and 1.42 for predicting no change", "least_change_taken_as_resolved": "0.95 eV"}}}, "warnings": ["Nothing tests how far the two crystals would react in time, or whether this interface could be grown. Other faces, endings or oxygen contents can give very different values."], "substrate": {"formula": "V2O5", "space_group": "P2_1/m", "lattice_lengths_A": [6.248, 3.549, 6.996], "face": "(001)", "cells_in_the_ending": 1, "outer_planes_before_relaxing": "O, VO at 1.5 Å, O₂ at 2.2 Å, V at 2.8 Å", "on_the_relaxed_bare_face": "each element's outermost atom lies at a depth of 0.0 Å for O and 1.5 Å for V", "hse06_gap_eV": 2.83, "r2scan_rvv10_gap_without_spin_orbit_coupling_eV": 1.75, "spin_orbit_coupling_included": false, "bare_ionisation_energy_eV": 9.77, "bare_electron_affinity_eV": 6.94}, "film": {"formula": "CdS", "space_group": "P6_3mc", "lattice_lengths_A": [4.149, 4.149, 6.761], "face": "(10-10)", "cells_in_the_ending": 1, "outer_planes_before_relaxing": "CdS, CdS at 1.2 Å", "on_the_relaxed_bare_face": "each element's outermost atom lies at a depth of 0.0 Å for S and 0.7 Å for Cd", "note": "The lattice lengths are the unstrained crystal's, and the bare levels the strained film's.", "hse06_gap_eV": 2.19, "r2scan_rvv10_gap_without_spin_orbit_coupling_eV": 1.59, "spin_orbit_coupling_included": true, "bare_ionisation_energy_eV": 6.71, "bare_electron_affinity_eV": 4.52}, "fit": "3 cells of CdS(10-10) on 4 of V₂O₅(001), with [0001] along [010], in 88.7 Å² and 240 atoms; the film is strained by +5.0% and +0.4% in the plane and −2.8% along its normal", "values": {"valence_offset_eV": 1.97, "conduction_offset_eV": 1.33, "work_of_separation_J_per_m2": 0.27, "shortest_distance_across_A": 2.32, "interface_dipole_eV": -1.09, "alignment": "staggered (type II), with the lower conduction edge in V₂O₅ and the higher valence edge in CdS"}, "standard_errors": {}, "definitions": {"valence_offset_eV": "The film's valence edge less the substrate's.", "conduction_offset_eV": "The film's conduction edge less the substrate's.", "work_of_separation_J_per_m2": "The energy to part the interface into two relaxed slabs, with the film still strained.", "shortest_distance_across_A": "The shortest distance between an atom of the substrate and one of the film.", "interface_dipole_eV": "How far joining raises the film's levels against the substrate's, from where a common vacuum level puts them."}, "search": ["the learned potential PET-MAD, with D3's dispersion, relaxed 32 placings, and has a work of separation of 0.37 J/m² for this one", "V₂O₅ ends, before relaxing and in one cell of its face, in O, VO at 1.5 Å, O₂ at 2.2 Å, V at 2.8 Å", "CdS ends, before relaxing and in one cell of its face, in CdS, CdS at 1.2 Å"], "other_endings": [], "bonding": "shortest distance across 2.32 Å (Cd–O, the film's atom first); contacts within 1.17 times their covalent radii and 0.7 Å of both atoms' shortest: Cd–O 1.1 per nm² at 2.32 Å", "structure": {"cell_A": [[7.098, 0.0, 0.0], [0.0, 12.496, 0.0], [0.0, 0.0, 56.0]], "symbols": "O O V O O V O O V O O V O O O O V O O V O O V O O V O O O O V O O V O O V O O V O O O O V O O V O O V O O V O O O O V O O V O O V O O V O O O O V O O V O O V O O V O O O O V O O V O O V O O V O O O O V O O V O O V O O V O O O O V O O V O O V O O V O O O O V O O V O O V O O V O O O O V O O V O O V O O V O O O O V O O V O O V O O V O O Cd S Cd S Cd S Cd S Cd S Cd S Cd S Cd S Cd S Cd S Cd S Cd S Cd S Cd S Cd S Cd S Cd S Cd S Cd S Cd S Cd S Cd S Cd S Cd S Cd S Cd S Cd S Cd S Cd S Cd S Cd S Cd S Cd S Cd S Cd S Cd S", "substrate_atoms": 168, "positions_from_the_learned_potential_A": [[2.66, 1.88, 7.3], [2.66, 5.88, 8.68], [2.66, 1.48, 8.8], [0.89, 1.51, 9.41], [2.66, 3.38, 9.54], [2.66, 4.91, 10.1], [0.88, 5.21, 10.56], [2.66, 0.82, 11.04], [0.88, 1.13, 11.49], [0.89, 2.66, 12.02], [2.66, 4.53, 12.19], [0.88, 4.57, 12.79], [0.89, 0.15, 12.92], [2.66, 1.95, 14.29], [0.89, 4.15, 14.3], [2.66, 5.95, 15.67], [2.66, 1.55, 15.82], [0.89, 1.56, 16.42], [2.66, 3.43, 16.57], [2.66, 4.97, 17.1], [0.89, 5.29, 17.57], [2.66, 0.85, 18.02], [0.89, 1.16, 18.49], [0.89, 2.71, 19.02], [2.66, 4.58, 19.17], [0.89, 4.58, 19.77], [0.89, 0.19, 19.92], [2.66, 1.99, 21.29], [0.89, 4.18, 21.3], [2.66, 6.02, 22.68], [2.66, 1.61, 22.8], [0.89, 1.65, 23.42], [2.66, 3.5, 23.56], [2.66, 5.03, 24.1], [0.88, 5.34, 24.58], [2.66, 0.99, 25.04], [0.89, 1.31, 25.45], [0.88, 2.8, 26.04], [2.65, 4.67, 26.14], [0.87, 4.76, 26.77], [0.92, 0.3, 26.92], [0.96, 4.3, 28.29], [2.66, 8.13, 7.3], [2.66, 12.13, 8.68], [2.66, 7.73, 8.8], [0.89, 7.76, 9.41], [2.66, 9.63, 9.54], [2.66, 11.16, 10.1], [0.88, 11.46, 10.56], [2.66, 7.07, 11.04], [0.88, 7.38, 11.49], [0.89, 8.91, 12.02], [2.66, 10.78, 12.19], [0.88, 10.82, 12.79], [0.89, 6.4, 12.92], [2.66, 8.2, 14.29], [0.89, 10.4, 14.3], [2.66, 12.2, 15.67], [2.66, 7.8, 15.82], [0.89, 7.81, 16.42], [2.66, 9.67, 16.57], [2.66, 11.22, 17.1], [0.89, 11.54, 17.57], [2.66, 7.1, 18.02], [0.89, 7.41, 18.49], [0.89, 8.96, 19.02], [2.66, 10.83, 19.17], [0.89, 10.83, 19.77], [0.89, 6.44, 19.92], [2.66, 8.24, 21.29], [0.89, 10.43, 21.3], [2.65, 12.28, 22.68], [2.66, 7.85, 22.8], [0.88, 7.88, 23.41], [2.67, 9.75, 23.54], [2.67, 11.27, 24.08], [0.88, 11.58, 24.57], [2.66, 7.21, 25.04], [0.89, 7.53, 25.45], [0.89, 9.05, 25.99], [2.66, 10.93, 26.08], [0.89, 11.02, 26.71], [0.92, 6.55, 26.94], [1.11, 10.52, 28.2], [6.21, 1.88, 7.3], [6.21, 5.88, 8.68], [6.21, 1.48, 8.8], [4.43, 1.51, 9.41], [6.21, 3.38, 9.54], [6.21, 4.91, 10.1], [4.43, 5.21, 10.56], [6.21, 0.82, 11.04], [4.43, 1.13, 11.49], [4.43, 2.66, 12.02], [6.21, 4.53, 12.19], [4.43, 4.57, 12.79], [4.44, 0.15, 12.92], [6.21, 1.95, 14.29], [4.44, 4.15, 14.3], [6.21, 5.95, 15.67], [6.21, 1.55, 15.82], [4.44, 1.56, 16.42], [6.21, 3.43, 16.57], [6.21, 4.97, 17.1], [4.44, 5.29, 17.57], [6.21, 0.85, 18.02], [4.44, 1.16, 18.49], [4.44, 2.71, 19.02], [6.21, 4.58, 19.17], [4.44, 4.58, 19.77], [4.44, 0.19, 19.92], [6.21, 1.99, 21.29], [4.44, 4.18, 21.3], [6.21, 6.01, 22.69], [6.21, 1.62, 22.8], [4.44, 1.64, 23.42], [6.21, 3.5, 23.58], [6.21, 5.04, 24.1], [4.44, 5.34, 24.57], [6.22, 0.96, 25.06], [4.44, 1.28, 25.47], [4.45, 2.8, 26.05], [6.21, 4.68, 26.22], [4.39, 4.73, 26.77], [4.42, 0.29, 26.92], [4.28, 4.31, 28.28], [6.21, 8.13, 7.3], [6.21, 12.13, 8.68], [6.21, 7.73, 8.8], [4.43, 7.76, 9.41], [6.21, 9.63, 9.54], [6.21, 11.16, 10.1], [4.43, 11.46, 10.56], [6.21, 7.07, 11.04], [4.43, 7.38, 11.49], [4.43, 8.91, 12.02], [6.21, 10.78, 12.19], [4.43, 10.82, 12.79], [4.44, 6.4, 12.92], [6.21, 8.2, 14.29], [4.44, 10.4, 14.3], [6.21, 12.2, 15.67], [6.21, 7.8, 15.82], [4.44, 7.81, 16.42], [6.21, 9.67, 16.57], [6.21, 11.22, 17.1], [4.44, 11.54, 17.57], [6.21, 7.1, 18.02], [4.44, 7.41, 18.49], [4.44, 8.96, 19.02], [6.21, 10.83, 19.17], [4.44, 10.83, 19.77], [4.44, 6.44, 19.92], [6.21, 8.24, 21.29], [4.44, 10.43, 21.3], [6.23, 12.27, 22.68], [6.21, 7.86, 22.8], [4.44, 7.88, 23.41], [6.21, 9.75, 23.57], [6.21, 11.28, 24.09], [4.44, 11.6, 24.54], [6.21, 7.2, 25.06], [4.43, 7.52, 25.47], [4.44, 9.05, 26.02], [6.21, 10.92, 26.22], [4.39, 10.97, 26.75], [4.41, 6.55, 26.92], [4.2, 10.52, 28.24], [4.73, 6.36, 48.02], [2.41, 6.36, 48.7], [1.61, 4.28, 47.55], [6.05, 4.28, 47.49], [5.15, 8.44, 45.07], [2.57, 8.44, 45.12], [1.64, 6.36, 43.98], [6.15, 6.36, 44.0], [5.19, 6.36, 41.64], [2.6, 6.37, 41.62], [1.64, 4.28, 40.49], [6.15, 4.28, 40.5], [5.19, 8.44, 38.14], [2.6, 8.45, 38.13], [1.64, 6.36, 37.0], [6.15, 6.36, 37.01], [5.19, 6.36, 34.65], [2.6, 6.37, 34.63], [1.58, 4.28, 33.54], [6.11, 4.27, 33.48], [5.18, 8.36, 31.18], [2.58, 8.37, 31.14], [1.31, 6.28, 30.39], [6.03, 6.4, 29.96], [4.73, 10.53, 48.02], [2.41, 10.53, 48.7], [1.61, 8.44, 47.55], [6.05, 8.45, 47.49], [5.15, 0.11, 45.07], [2.57, 0.11, 45.12], [1.64, 10.52, 43.98], [6.15, 10.53, 44.0], [5.19, 10.52, 41.64], [2.6, 10.53, 41.62], [1.64, 8.44, 40.49], [6.15, 8.45, 40.5], [5.19, 0.11, 38.14], [2.6, 0.12, 38.13], [1.64, 10.52, 37.0], [6.15, 10.53, 37.01], [5.19, 10.52, 34.65], [2.6, 10.53, 34.63], [1.63, 8.44, 33.5], [6.15, 8.43, 33.6], [5.17, 0.21, 31.18], [2.57, 0.2, 31.12], [1.47, 10.52, 30.47], [6.1, 10.53, 30.45], [4.73, 2.2, 48.02], [2.41, 2.2, 48.7], [1.61, 0.11, 47.55], [6.05, 0.12, 47.49], [5.15, 4.28, 45.07], [2.57, 4.28, 45.12], [1.64, 2.19, 43.98], [6.15, 2.2, 44.0], [5.19, 2.19, 41.64], [2.6, 2.2, 41.62], [1.64, 0.11, 40.49], [6.15, 0.12, 40.5], [5.19, 4.27, 38.14], [2.6, 4.28, 38.13], [1.64, 2.19, 37.0], [6.15, 2.2, 37.01], [5.19, 2.19, 34.65], [2.6, 2.2, 34.63], [1.63, 0.13, 33.49], [6.15, 0.13, 33.59], [5.22, 4.26, 30.96], [2.59, 4.27, 31.21], [1.29, 2.29, 30.35], [6.02, 2.14, 29.9]], "relaxed_positions_A": [[2.66, 1.88, 7.3], [2.66, 5.88, 8.68], [2.66, 1.48, 8.8], [0.89, 1.51, 9.41], [2.66, 3.38, 9.54], [2.66, 4.91, 10.1], [0.88, 5.21, 10.56], [2.66, 0.82, 11.04], [0.88, 1.13, 11.49], [0.89, 2.66, 12.02], [2.66, 4.53, 12.19], [0.88, 4.57, 12.79], [0.89, 0.15, 12.92], [2.66, 1.95, 14.29], [0.89, 4.15, 14.3], [2.66, 5.95, 15.67], [2.66, 1.55, 15.82], [0.89, 1.56, 16.42], [2.66, 3.43, 16.57], [2.66, 4.97, 17.1], [0.89, 5.29, 17.57], [2.66, 0.85, 18.02], [0.89, 1.16, 18.49], [0.89, 2.71, 19.02], [2.66, 4.58, 19.17], [0.89, 4.58, 19.77], [0.89, 0.19, 19.92], [2.66, 1.99, 21.29], [0.89, 4.18, 21.3], [2.65, 6.01, 22.67], [2.66, 1.62, 22.8], [0.88, 1.63, 23.42], [2.66, 3.5, 23.56], [2.65, 5.03, 24.09], [0.88, 5.34, 24.58], [2.66, 0.95, 25.02], [0.88, 1.26, 25.47], [0.88, 2.78, 26.04], [2.65, 4.65, 26.14], [0.87, 4.7, 26.77], [0.91, 0.27, 26.92], [0.96, 4.27, 28.29], [2.66, 8.13, 7.3], [2.66, 12.13, 8.68], [2.66, 7.73, 8.8], [0.89, 7.76, 9.41], [2.66, 9.63, 9.54], [2.66, 11.16, 10.1], [0.88, 11.46, 10.56], [2.66, 7.07, 11.04], [0.88, 7.38, 11.49], [0.89, 8.91, 12.02], [2.66, 10.78, 12.19], [0.88, 10.82, 12.79], [0.89, 6.4, 12.92], [2.66, 8.2, 14.29], [0.89, 10.4, 14.3], [2.66, 12.2, 15.67], [2.66, 7.8, 15.82], [0.89, 7.81, 16.42], [2.66, 9.67, 16.57], [2.66, 11.22, 17.1], [0.89, 11.54, 17.57], [2.66, 7.1, 18.02], [0.89, 7.41, 18.49], [0.89, 8.96, 19.02], [2.66, 10.83, 19.17], [0.89, 10.83, 19.77], [0.89, 6.44, 19.92], [2.66, 8.24, 21.29], [0.89, 10.43, 21.3], [2.65, 12.27, 22.67], [2.66, 7.86, 22.8], [0.88, 7.87, 23.41], [2.66, 9.74, 23.54], [2.66, 11.27, 24.08], [0.88, 11.58, 24.58], [2.66, 7.18, 25.01], [0.88, 7.49, 25.47], [0.88, 9.02, 26.0], [2.66, 10.9, 26.1], [0.89, 10.96, 26.72], [0.91, 6.53, 26.93], [1.07, 10.48, 28.23], [6.21, 1.88, 7.3], [6.21, 5.88, 8.68], [6.21, 1.48, 8.8], [4.43, 1.51, 9.41], [6.21, 3.38, 9.54], [6.21, 4.91, 10.1], [4.43, 5.21, 10.56], [6.21, 0.82, 11.04], [4.43, 1.13, 11.49], [4.43, 2.66, 12.02], [6.21, 4.53, 12.19], [4.43, 4.57, 12.79], [4.44, 0.15, 12.92], [6.21, 1.95, 14.29], [4.44, 4.15, 14.3], [6.21, 5.95, 15.67], [6.21, 1.55, 15.82], [4.44, 1.56, 16.42], [6.21, 3.43, 16.57], [6.21, 4.97, 17.1], [4.44, 5.29, 17.57], [6.21, 0.85, 18.02], [4.44, 1.16, 18.49], [4.44, 2.71, 19.02], [6.21, 4.58, 19.17], [4.44, 4.58, 19.77], [4.44, 0.19, 19.92], [6.21, 1.99, 21.29], [4.44, 4.18, 21.3], [6.21, 6.01, 22.68], [6.21, 1.62, 22.8], [4.44, 1.62, 23.41], [6.2, 3.5, 23.57], [6.2, 5.04, 24.1], [4.43, 5.34, 24.57], [6.21, 0.93, 25.04], [4.43, 1.24, 25.49], [4.44, 2.77, 26.04], [6.2, 4.66, 26.21], [4.4, 4.67, 26.77], [4.41, 0.27, 26.92], [4.29, 4.27, 28.28], [6.21, 8.13, 7.3], [6.21, 12.13, 8.68], [6.21, 7.73, 8.8], [4.43, 7.76, 9.41], [6.21, 9.63, 9.54], [6.21, 11.16, 10.1], [4.43, 11.46, 10.56], [6.21, 7.07, 11.04], [4.43, 7.38, 11.49], [4.43, 8.91, 12.02], [6.21, 10.78, 12.19], [4.43, 10.82, 12.79], [4.44, 6.4, 12.92], [6.21, 8.2, 14.29], [4.44, 10.4, 14.3], [6.21, 12.2, 15.67], [6.21, 7.8, 15.82], [4.44, 7.81, 16.42], [6.21, 9.67, 16.57], [6.21, 11.22, 17.1], [4.44, 11.54, 17.57], [6.21, 7.1, 18.02], [4.44, 7.41, 18.49], [4.44, 8.96, 19.02], [6.21, 10.83, 19.17], [4.44, 10.83, 19.77], [4.44, 6.44, 19.92], [6.21, 8.24, 21.29], [4.44, 10.43, 21.3], [6.22, 12.26, 22.68], [6.21, 7.87, 22.8], [4.43, 7.87, 23.4], [6.2, 9.75, 23.56], [6.2, 11.28, 24.09], [4.44, 11.6, 24.56], [6.21, 7.17, 25.03], [4.43, 7.49, 25.48], [4.43, 9.02, 26.02], [6.21, 10.9, 26.22], [4.4, 10.91, 26.76], [4.4, 6.52, 26.91], [4.23, 10.49, 28.26], [4.75, 6.36, 48.02], [2.43, 6.36, 48.7], [1.63, 4.27, 47.55], [6.08, 4.28, 47.48], [5.17, 8.44, 45.06], [2.59, 8.44, 45.12], [1.67, 6.35, 43.98], [6.17, 6.36, 44.0], [5.22, 6.35, 41.63], [2.62, 6.36, 41.62], [1.67, 4.27, 40.49], [6.17, 4.27, 40.5], [5.22, 8.43, 38.14], [2.62, 8.44, 38.12], [1.67, 6.35, 36.99], [6.17, 6.36, 37.01], [5.22, 6.35, 34.64], [2.62, 6.36, 34.63], [1.6, 4.28, 33.57], [6.13, 4.27, 33.47], [5.18, 8.32, 31.17], [2.6, 8.35, 31.13], [1.32, 6.27, 30.43], [6.05, 6.38, 29.9], [4.75, 10.52, 48.02], [2.43, 10.52, 48.7], [1.63, 8.44, 47.55], [6.08, 8.44, 47.48], [5.17, 0.11, 45.06], [2.59, 0.11, 45.12], [1.67, 10.52, 43.98], [6.17, 10.52, 44.0], [5.22, 10.52, 41.63], [2.62, 10.53, 41.62], [1.67, 8.44, 40.49], [6.17, 8.44, 40.5], [5.22, 0.1, 38.14], [2.62, 0.11, 38.12], [1.67, 10.52, 36.99], [6.17, 10.52, 37.01], [5.22, 10.52, 34.64], [2.62, 10.53, 34.63], [1.65, 8.44, 33.52], [6.18, 8.42, 33.57], [5.18, 0.25, 31.16], [2.59, 0.2, 31.11], [1.51, 10.52, 30.51], [6.12, 10.53, 30.52], [4.75, 2.19, 48.02], [2.43, 2.19, 48.7], [1.63, 0.11, 47.55], [6.08, 0.11, 47.48], [5.17, 4.27, 45.06], [2.59, 4.27, 45.12], [1.67, 2.19, 43.98], [6.17, 2.19, 44.0], [5.22, 2.18, 41.63], [2.62, 2.2, 41.62], [1.67, 0.11, 40.49], [6.17, 0.11, 40.5], [5.22, 4.27, 38.14], [2.62, 4.28, 38.12], [1.67, 2.19, 36.99], [6.17, 2.19, 37.01], [5.22, 2.18, 34.64], [2.62, 2.2, 34.63], [1.65, 0.12, 33.51], [6.18, 0.12, 33.56], [5.24, 4.26, 30.97], [2.61, 4.27, 31.2], [1.31, 2.29, 30.4], [6.05, 2.16, 29.84]], "largest_force_eV_per_A": 0.028}, "run_times": ["structure search with the learned potential PET-MAD and D3 (240 atoms): 640 s on 16 vCPUs (AMD EPYC).", "r²SCAN+rVV10 potentials and edges of a bulk crystal in our DFT code, 2 runs (4 to 14 atoms): 5 to 6 s each on 16 vCPUs (AMD EPYC, Intel Xeon).", "HSE06 band edges of a bulk crystal in our DFT code, 2 runs (4 to 14 atoms): 11 to 23 s each on 16 vCPUs (AMD EPYC, Intel Xeon).", "r²SCAN+rVV10 relaxation of a slab in our DFT code, 3 runs (72 to 240 atoms): 66 to 1,119 s each on 16 vCPUs (AMD EPYC, Intel Xeon).", "r²SCAN+rVV10 single point of a slab in our DFT code, 3 runs (72 to 240 atoms): 143 to 698 s each on 16 vCPUs (Intel Xeon)."]}